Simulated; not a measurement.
{"property": "nucleation of a metal on a surface: a small cluster", "metal": "Ta", "atoms": 3, "substrate": "W(110), with half a layer of O in threefold hollows (2×1)", "series": ["Ta clusters on W(110), with half a layer of O in threefold hollows (2×1), by the number of atoms", "Clusters of 3 atoms on W(110), with half a layer of O in threefold hollows (2×1), by the metal", "Clusters of 3 Ta atoms, by the substrate"], "slab": "The slab was cut from the bulk crystal, with 4 atomic layers. The lowest 2 are held at the bulk's places. Its cell has 72 atoms.", "method": "Plane-wave PAW DFT, with a dipole correction, a 3×3 k-mesh and 0.15 eV of Gaussian smearing, from which the energies are extrapolated to none. r²SCAN+rVV10 (cutoff 570 eV) chose the structures. RPBE (510 eV) and PBEsol (510 eV) relaxed those again wherever they give a value, with no wider search. All are on r²SCAN+rVV10's lattice. In the DFT code each final energy had a search for lower electronic states with collinear spins, which doesn't try every magnetic order. There is no spin–orbit, zero-point or thermal term, and no vibrations were calculated. The free atom is in each method's lowest state, which needn't be the real atom's.", "search": "The learned potentials PET-MAD-S v1.6.0 and PET-OMat-S v1.0.0 (with D3) and a third one relaxed 530 random, grown and altered starts, and any that split or came within 4.3 Å of its periodic image was dropped. r²SCAN+rVV10 at 450 eV on a 2×2 k-mesh shifted off Γ began to relax 8 of their low structures, and went on with 3, of which 1 had the full settings. A potential also chose some of the relaxations' steps, but every structure here ends on DFT's own forces (at most 0.06 eV/Å, or 0.08 in the other relaxed methods).", "definitions": "On the learned potentials most of this metal's clusters break bonds of this surface, so flat and heaped ones aren't compared. The energies are of the lowest structure that was met by relaxing clusters onto the surface, and include any reaction, so the binding against free atoms is only a lower bound. A positive binding is a gain.", "known_errors": "This method missed our own marks against measurements. In r²SCAN+rVV10, dimers' binding on metals had a median error of 47% (0.09 eV; always guessing the measured median gives 34%), too strong in 6 of 14, with the right sign in 10 of 11 changes over 0.1 eV. Lone atoms' binding, nearly all on metals, had a median error of 26% (0.53 eV; always guessing the measured median gives 15%), too strong in 21 of 26, with the right sign in 48 of 62 changes over 0.1 eV. Whether the flat cluster of six is the lower gave the observed wetting in 50 of 59 pairs, and wrongly said 'wets' in 9 and 'does not wet' in 0, while guessing that metals alone are wetted gets 50. No nitride, silica or passivated face was among these. A search of twice the effort from another seed, on 5 random pairs of this sort, ended over 0.1 eV lower for 3 of 10 structures and as much higher for 1 (by at most 0.6 eV, or 4% of that one's binding against free atoms).", "doubts": ["Some of these results are doubtful; see the notes after them."], "energies_eV": {"binding per atom, against lone adatoms": {"r²SCAN+rVV10": 1.17, "RPBE": 1.2, "PBEsol": 1.1}, "energy per atom over the bulk metal": {"r²SCAN+rVV10": 0.07, "RPBE": -0.13, "PBEsol": 0.18}, "binding per atom, against free atoms": {"r²SCAN+rVV10": 8.24, "RPBE": 7.61, "PBEsol": 8.75}}, "agreement_on_the_sign": {"binding per atom, against lone adatoms": "all 3 methods agree"}, "structures_in_r²SCAN+rVV10": {"surface_cell_ang": [[10.95, 0.0], [-3.65, 10.32]], "lowest": {"shape": "a line", "distances_between_neighbours_ang": [3.01, 3.03], "each_atom's_nearest_in_the_slab_ang": ["O 1.89, O 1.89, O 2.02", "O 1.91, O 1.94", "O 1.87, O 1.93"], "heights_over_the_clean_slab's_highest_atom_but_H_ang": [0.92, 1.08, 0.99], "slab_bonds_parted": {"O–W": 9}, "largest_move_of_a_slab_atom_but_H_ang": 4.39, "bader_charge_e": 4.83, "atoms'_Hirshfeld_moments_muB": [0.0, 0.0, 0.0], "moment_of_the_cell_muB": 0.0, "work_function_eV": 4.69, "binding_within_the_cluster_lifted_off_and_frozen_eV": 3.98, "binding_of_that_frozen_cluster_to_the_slab_eV": 20.74, "distance_to_its_periodic_image_ang": 6.6, "atoms_from_its_middle_ang": ["Ta 1.92 2.33 -0.08", "Ta 0.00 0.00 0.09", "Ta -1.92 -2.33 -0.01"], "nearest_slab_atoms_ang": ["O -2.11 -4.18 -0.13", "O 0.95 1.30 1.17", "O 3.79 2.18 -0.36", "O -1.11 -1.08 1.21", "O 1.78 4.23 -0.75", "W 1.23 1.01 -2.24", "W -0.52 -1.63 -2.19", "W -3.30 -1.63 -2.23", "W 3.21 3.50 -2.24", "W -1.46 0.96 -2.10", "W -2.44 -4.20 -2.10", "W 0.33 3.62 -2.21", "W 4.08 0.94 -2.03", "W 2.13 -1.50 -2.08"]}}, "lone_adatom": {"binding_against_the_free_atom_eV": {"r²SCAN+rVV10": 7.06, "RPBE": 6.41, "PBEsol": 7.65}, "in_r²SCAN+rVV10": {"each_atom's_nearest_in_the_slab_ang": ["O 1.83, O 2.08"], "heights_over_the_clean_slab's_highest_atom_but_H_ang": [0.82], "slab_bonds_parted": {"O–W": 2}, "largest_move_of_a_slab_atom_but_H_ang": 1.63, "bader_charge_e": 1.27, "atoms'_Hirshfeld_moments_muB": [0.0], "moment_of_the_cell_muB": 0.0, "work_function_eV": 4.63}}, "free_atom's_unpaired_electrons": {"r²SCAN+rVV10": 3.0, "RPBE": 3.0, "PBEsol": 3.0}, "bulk_metal_cohesive_energy_eV": {"r²SCAN+rVV10": 8.3, "RPBE": 7.48, "PBEsol": 8.93}, "clean_slab_in_r²SCAN+rVV10": {"work_function_eV": 5.13}, "other_runs": "Those of the lone adatom, the clean slab and the other references are in this pair's record of two atoms, and each smaller cluster's in its own.", "notes_on_the_results": {"doubts": ["On the learned potentials, bonds of the slab parted under 96% of the clusters of four that were let down on it. Such structures are many, so a lower one may well have been missed, for the lone adatom too."]}, "run_times": ["relaxations with a learned potential, and not DFT, 2 runs (75 atoms): 8 to 23 s each on one shared H100.", "search for a cluster's structures on the learned potential PET-MAD-S v1.6.0 (75 atoms): 642 s on 8 vCPUs (Intel Xeon).", "search for a cluster's structures on the learned potential PET-OMat-S v1.0.0 (75 atoms): 706 s on 8 vCPUs (Intel Xeon).", "r²SCAN+rVV10 points of a first look at a cluster, in the DFT code, 3 runs (75 atoms): 11 s each on one H100.", "r²SCAN+rVV10 points of a first look at a cluster (first steps chosen on PET-MAD-S v1.6.0, corrected to them), in the DFT code, 4 runs (75 atoms): 19 to 22 s each on one H100.", "r²SCAN+rVV10 points of a first look at a cluster (first steps chosen on PET-OMat-S v1.0.0, corrected to them), in the DFT code (75 atoms): 16 s on one H100.", "r²SCAN+rVV10 points that relax a cluster (first steps chosen on PET-MAD-S v1.6.0, corrected to them), in the DFT code, 3 runs (75 atoms): 15 to 31 s each on one H100.", "r²SCAN+rVV10 points that relax a cluster, with the search for lower states (first steps chosen on PET-MAD-S v1.6.0, corrected to them), in the DFT code (75 atoms): 66 s on one H100.", "RPBE points that relax a cluster, with the search for lower states (first steps chosen on PET-MAD-S v1.6.0, corrected to them), in the DFT code (75 atoms): 44 s on one H100.", "PBEsol points that relax a cluster, with the search for lower states (first steps chosen on PET-MAD-S v1.6.0, corrected to them), in the DFT code (75 atoms): 39 s on one H100.", "r²SCAN+rVV10 single points of a cluster lifted off its slab, with the search for lower states, in the DFT code (3 atoms): 27 s on one H100."]}